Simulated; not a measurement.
{"material": "I-42m Ag₂BaGeS₄(110) on P4₂/nmc ZrO₂(100)", "family": "junctions of semiconductors and insulators", "design": {"substrate": "ZrO2 P4_2/nmc", "film": "Ag2BaGeS4", "fit": 1}, "method": "One abrupt interface between two stoichiometric slabs in vacuum, at 0 K, with the film strained to the substrate. Indices are on the axes of each space group's standard setting. Each crystal was relaxed beforehand in r²SCAN+rVV10 in VASP. The learned potential PET-MAD ranked its faces and endings, and with D3 chose the arrangement, and but for magnetic metals and some other magnets set the film's thinning and inner displacements and each slab's far face, which DFT holds as they are. r²SCAN+rVV10 in our DFT code (PAW, 480 eV, dipole correction) relaxed up to 6 Å on each side of the interface, and the same atoms of each slab alone, for up to three pairs of endings. The values are those of the pair with the highest work of separation less the cost of its two cuts, which is the potential's less what the bare slabs gain in DFT. Band edges are those of the unstrained bulk crystals in HSE06, plus any spin–orbit shift from r²SCAN in VASP, lined up by the atoms' potentials in each slab's middle, and followed to the interface along any field there.", "check_against_measurements": {"summary": "The valence offsets were compared with published measurements on 103 pairs, whatever face was measured, and the conduction offsets on 40, many of them derived from measured gaps. They were 0.91 and 0.93 eV off (root mean square). Half of the valence offsets were within 0.38 eV, but 19 missed by over 1 eV, and the worst by 3.9 eV. Sorted afterwards, those with a face that is said to be made neutral by a partly filled plane, or with a warning of a field, did no better than predicting no change, and those with a gap of over 6 eV were about 1.2 eV off. The work and the dipole are unchecked. About a fifth of the library was added after this comparison: most of its magnets, ordered alloys and semimetals, every crystal of over 24 atoms, and those with Pr, Nd or a noble gas.", "properties": {"valence offset": {"bar": "missed, with a mean error in a change of 0.92 eV, against a bar of 0.35 and 1.76 for predicting no change", "least_change_taken_as_resolved": "0.95 eV"}, "conduction offset": {"bar": "missed, with a mean error in a change of 0.70 eV, against a bar of 0.35 and 1.42 for predicting no change", "least_change_taken_as_resolved": "0.95 eV"}}}, "known_limit": "Our DFT code often warns that a k-mesh, which is shifted off Γ, lacks the crystal's symmetry. For 107 bulk crystals with that warning, the HSE06 gaps were within 0.1 eV of VASP's. Its effect on the slabs is untested.", "warnings": ["Nothing tests how far the two crystals would react in time, or whether this interface could be grown. Other faces, endings or oxygen contents can give very different values."], "caution": "Some of these results are doubtful; see the notes after them.", "substrate": {"formula": "ZrO2", "space_group": "P4_2/nmc", "lattice_lengths_A": [3.596, 3.596, 5.201], "face": "(100)", "cells_in_the_ending": 1, "outer_planes_before_relaxing": "ZrO₂, ZrO₂ at 1.8 Å", "on_the_relaxed_bare_face": "each element's outermost atom lies at a depth of 0.0 Å for O and 0.3 Å for Zr", "hse06_gap_eV": 5.69, "r2scan_rvv10_gap_without_spin_orbit_coupling_eV": 4.58, "spin_orbit_coupling_included": true, "bare_ionisation_energy_eV": 7.11, "bare_electron_affinity_eV": 1.42}, "film": {"formula": "Ag2BaGeS4", "space_group": "I-42m", "lattice_lengths_A": [6.813, 6.813, 8.001], "face": "(110)", "cells_in_the_ending": 1, "outer_planes_before_relaxing": "Ag, S at 0.6 Å, BaGeS₂ at 2.4 Å (the cut goes through a plane of Ag₂, and leaves it partly filled, with Ag)", "on_the_relaxed_bare_face": "each element's outermost atom lies at a depth of 0.0 Å for S, 0.2 Å for Ag, 1.9 Å for Ge and 2.1 Å for Ba", "note": "The lattice lengths are the unstrained crystal's, and the bare levels the strained film's.", "hse06_gap_eV": 1.63, "r2scan_rvv10_gap_without_spin_orbit_coupling_eV": 0.98, "spin_orbit_coupling_included": true, "bare_ionisation_energy_eV": 4.97, "bare_electron_affinity_eV": 3.34}, "fit": "2 cells of Ag₂BaGeS₄(110) on 4 of ZrO₂(100), with [1-11] along [011], in 74.8 Å² and 212 atoms; the film is strained by +1.7% and −4.5% in the plane and +1.5% along its normal", "values": {"valence_offset_eV": 3.01, "conduction_offset_eV": -1.06, "work_of_separation_J_per_m2": 0.85, "shortest_distance_across_A": 2.21, "interface_dipole_eV": 0.87, "alignment": "straddling (type I), with the lower conduction edge in Ag₂BaGeS₄ and the higher valence edge in Ag₂BaGeS₄"}, "standard_errors": {}, "definitions": {"valence_offset_eV": "The film's valence edge less the substrate's.", "conduction_offset_eV": "The film's conduction edge less the substrate's.", "work_of_separation_J_per_m2": "The energy to part the interface into two relaxed slabs, with the film still strained.", "shortest_distance_across_A": "The shortest distance between an atom of the substrate and one of the film.", "interface_dipole_eV": "How far joining raises the film's levels against the substrate's, from where a common vacuum level puts them."}, "search": ["the learned potential PET-MAD, with D3's dispersion, relaxed 32 placings, and has a work of separation of 0.88 J/m² for this one", "ZrO₂ ends, before relaxing and in one cell of its face, in ZrO₂, ZrO₂ at 1.8 Å", "Ag₂BaGeS₄ ends, before relaxing and in one cell of its face, in Ag, S at 0.6 Å, BaGeS₂ at 2.4 Å (the cut goes through a plane of Ag₂, and leaves it partly filled, with Ag)"], "other_endings": [], "bonding": "shortest distance across 2.21 Å (Ag–O, the film's atom first); contacts within 1.17 times their covalent radii and 0.7 Å of both atoms' shortest: Ag–O 4.0 per nm² at 2.21–2.40 Å, Ba–O 2.7 per nm² at 2.60–2.86 Å, S–Zr 5.3 per nm² at 2.65–3.10 Å", "structure": {"cell_A": [[3.596, 5.201, 0.0], [-10.788, 5.201, 0.0], [0.0, 0.0, 57.6]], "symbols": "Zr O O Zr O O Zr O O Zr O O Zr O O Zr O O Zr O O Zr O O Zr O O Zr O O Zr O O Zr O O Zr O O Zr O O Zr O O Zr O O Zr O O Zr O O Zr O O Zr O O Zr O O Zr O O Zr O O Zr O O Zr O O Zr O O Zr O O Zr O O Zr O O Zr O O Zr O O Zr O O Zr O O Zr O O Zr O O Zr O O Zr O O Zr O O Zr O O Zr O O Zr O O Zr O O Zr O O Zr O O Ag S Ba Ge S S S Ag Ag S Ba Ge S S S Ag Ag S Ba Ge S S S Ag Ag S Ba Ge S S S Ag Ag S Ba Ge S S S Ag Ag S Ba Ge S S S Ag Ag S Ba Ge S S S Ag Ag S Ba Ge S S S Ag Ag S Ba Ge S S S Ag Ag S Ba Ge S S S Ag", "substrate_atoms": 132, "positions_from_the_learned_potential_A": [[-7.19, 7.31, 7.36], [-5.39, 6.18, 7.02], [-5.39, 8.63, 7.07], [-5.39, 4.76, 8.62], [-7.19, 5.95, 8.88], [-7.19, 8.59, 8.91], [-7.19, 7.75, 10.85], [-5.39, 6.8, 10.84], [-5.4, 9.39, 10.69], [-5.39, 5.2, 12.53], [-7.19, 6.24, 12.53], [-7.19, 8.84, 12.53], [-7.19, 7.8, 14.33], [-5.39, 6.76, 14.33], [-5.39, 9.36, 14.33], [-5.39, 5.2, 16.13], [-7.19, 6.24, 16.13], [-7.19, 8.84, 16.13], [-7.19, 7.8, 17.92], [-5.39, 6.76, 17.92], [-5.39, 9.36, 17.92], [-5.39, 5.2, 19.72], [-7.19, 6.24, 19.72], [-7.19, 8.84, 19.72], [-7.18, 7.76, 21.43], [-5.38, 6.82, 21.42], [-5.36, 9.4, 21.54], [-5.42, 4.88, 23.63], [-7.17, 6.11, 23.4], [-7.14, 8.75, 23.31], [-7.17, 7.56, 24.96], [-5.4, 6.36, 25.28], [-5.36, 8.9, 25.13], [-3.6, 7.31, 7.36], [-1.8, 6.18, 7.02], [-5.39, 3.43, 7.07], [-1.8, 4.76, 8.62], [-3.59, 5.95, 8.88], [-3.6, 8.59, 8.91], [-3.59, 7.75, 10.85], [-1.8, 6.8, 10.84], [-5.4, 4.19, 10.69], [-1.8, 5.2, 12.53], [-3.6, 6.24, 12.53], [-7.19, 3.64, 12.53], [-3.6, 7.8, 14.33], [-1.8, 6.76, 14.33], [-5.39, 4.16, 14.33], [-1.8, 5.2, 16.13], [-3.6, 6.24, 16.13], [-7.19, 3.64, 16.13], [-3.6, 7.8, 17.92], [-1.8, 6.76, 17.92], [-5.39, 4.16, 17.92], [-1.8, 5.2, 19.72], [-3.6, 6.24, 19.72], [-7.19, 3.64, 19.72], [-3.58, 7.77, 21.44], [-1.79, 6.74, 21.56], [-5.43, 4.19, 21.54], [-1.77, 5.06, 23.43], [-3.66, 6.06, 23.39], [-7.17, 3.49, 23.34], [-3.58, 7.46, 24.99], [-1.79, 6.45, 25.07], [-5.54, 3.73, 25.35], [-0.0, 2.11, 7.36], [-8.99, 6.18, 7.02], [1.8, 3.43, 7.07], [-8.99, 4.76, 8.62], [0.0, 0.75, 8.88], [-0.0, 3.39, 8.91], [0.0, 2.55, 10.85], [-8.99, 6.8, 10.84], [1.8, 4.19, 10.69], [-8.99, 5.2, 12.53], [-0.0, 1.04, 12.53], [0.0, 3.64, 12.53], [-0.0, 2.6, 14.33], [-8.99, 6.76, 14.33], [1.8, 4.16, 14.33], [-8.99, 5.2, 16.13], [-0.0, 1.04, 16.13], [0.0, 3.64, 16.13], [-0.0, 2.6, 17.92], [-8.99, 6.76, 17.92], [1.8, 4.16, 17.92], [-8.99, 5.2, 19.72], [-0.0, 1.04, 19.72], [0.0, 3.64, 19.72], [0.0, 2.52, 21.42], [-8.98, 6.78, 21.47], [1.87, 4.18, 21.52], [-8.96, 4.97, 23.48], [0.01, 0.96, 23.3], [0.06, 3.58, 23.2], [-0.01, 2.42, 24.82], [-9.03, 6.43, 25.15], [1.8, 3.7, 25.06], [-3.6, 2.11, 7.36], [-1.8, 0.98, 7.02], [-1.8, 3.43, 7.07], [1.8, 4.76, 8.62], [0.0, 5.95, 8.88], [-3.6, 3.39, 8.91], [-3.59, 2.55, 10.85], [-1.8, 1.6, 10.84], [-1.8, 4.19, 10.69], [1.8, 5.2, 12.53], [0.0, 6.24, 12.53], [-3.6, 3.64, 12.53], [-3.6, 2.6, 14.33], [-1.8, 1.56, 14.33], [-1.8, 4.16, 14.33], [1.8, 5.2, 16.13], [0.0, 6.24, 16.13], [-3.6, 3.64, 16.13], [-3.6, 2.6, 17.92], [-1.8, 1.56, 17.92], [-1.8, 4.16, 17.92], [1.8, 5.2, 19.72], [0.0, 6.24, 19.72], [-3.6, 3.64, 19.72], [-3.61, 2.59, 21.46], [-1.81, 1.58, 21.47], [-1.9, 4.16, 21.54], [1.85, 4.97, 23.44], [0.09, 6.09, 23.44], [-3.84, 3.44, 23.37], [-3.53, 2.28, 25.02], [-1.67, 1.19, 25.28], [-1.85, 3.62, 24.84], [-2.87, 3.94, 50.4], [-0.86, 5.18, 50.58], [-0.47, 2.41, 48.48], [-1.38, 6.23, 48.71], [-3.6, 2.77, 48.48], [-3.41, 7.07, 48.7], [-1.07, 5.08, 46.8], [1.49, 4.57, 46.22], [-3.22, 4.09, 46.12], [-5.62, 3.76, 45.55], [-1.28, 6.32, 43.73], [-0.43, 2.4, 43.73], [-4.36, 6.66, 43.73], [-2.47, 3.22, 43.73], [-5.59, 3.81, 41.88], [-3.13, 3.69, 41.26], [1.37, 4.99, 41.32], [-1.1, 5.11, 40.69], [-0.38, 2.42, 38.84], [-1.33, 6.3, 38.84], [-3.46, 2.76, 38.84], [-3.37, 7.12, 38.84], [-1.1, 5.11, 36.99], [1.37, 4.99, 36.37], [-3.12, 3.69, 36.43], [-5.59, 3.81, 35.8], [-1.28, 6.32, 33.96], [-0.43, 2.4, 33.96], [-4.36, 6.66, 33.96], [-2.47, 3.22, 33.96], [-5.52, 3.75, 32.09], [-3.41, 4.65, 31.32], [1.06, 5.19, 31.72], [-1.3, 5.58, 30.6], [-0.34, 2.43, 29.38], [-1.27, 6.23, 28.37], [-3.39, 2.62, 27.9], [-3.31, 7.09, 27.99], [-0.67, 4.49, 27.22], [1.92, 5.02, 27.1], [-8.26, 6.54, 50.4], [-6.26, 7.78, 50.58], [-5.86, 5.01, 48.48], [-6.77, 8.83, 48.71], [-9.0, 5.37, 48.48], [1.99, 4.47, 48.7], [-6.47, 7.68, 46.8], [-3.91, 7.17, 46.22], [-8.61, 6.69, 46.12], [-0.23, 1.16, 45.55], [-6.67, 8.92, 43.73], [-5.83, 5.0, 43.73], [1.03, 4.06, 43.73], [-7.86, 5.82, 43.73], [-0.2, 1.21, 41.88], [-8.52, 6.29, 41.26], [-4.02, 7.59, 41.32], [-6.49, 7.71, 40.69], [-5.77, 5.02, 38.84], [-6.73, 8.91, 38.84], [-8.86, 5.36, 38.84], [2.03, 4.52, 38.84], [-6.49, 7.71, 36.99], [-4.03, 7.59, 36.37], [-8.52, 6.29, 36.43], [-0.2, 1.2, 35.8], [-6.67, 8.92, 33.96], [-5.83, 5.0, 33.96], [1.03, 4.06, 33.96], [-7.86, 5.82, 33.96], [-0.15, 1.14, 32.19], [-8.34, 6.09, 31.47], [-3.66, 7.68, 30.7], [-6.19, 7.45, 31.07], [-5.61, 4.91, 27.66], [-6.76, 8.75, 29.42], [-8.78, 5.1, 29.19], [2.09, 4.62, 29.54], [-7.26, 7.58, 27.61], [-9.45, 5.09, 26.89]], "relaxed_positions_A": [[-7.19, 7.31, 7.36], [-5.39, 6.18, 7.02], [-5.39, 8.63, 7.07], [-5.39, 4.76, 8.62], [-7.19, 5.95, 8.88], [-7.19, 8.59, 8.91], [-7.19, 7.75, 10.85], [-5.39, 6.8, 10.84], [-5.4, 9.39, 10.69], [-5.39, 5.2, 12.53], [-7.19, 6.24, 12.53], [-7.19, 8.84, 12.53], [-7.19, 7.8, 14.33], [-5.39, 6.76, 14.33], [-5.39, 9.36, 14.33], [-5.39, 5.2, 16.13], [-7.19, 6.24, 16.13], [-7.19, 8.84, 16.13], [-7.19, 7.8, 17.92], [-5.39, 6.76, 17.92], [-5.39, 9.36, 17.92], [-5.39, 5.2, 19.72], [-7.19, 6.24, 19.72], [-7.19, 8.84, 19.72], [-7.18, 7.76, 21.44], [-5.39, 6.82, 21.42], [-5.34, 9.4, 21.55], [-5.43, 4.89, 23.6], [-7.19, 6.14, 23.38], [-7.12, 8.78, 23.31], [-7.16, 7.57, 24.96], [-5.4, 6.34, 25.25], [-5.38, 8.89, 25.17], [-3.6, 7.31, 7.36], [-1.8, 6.18, 7.02], [-5.39, 3.43, 7.07], [-1.8, 4.76, 8.62], [-3.59, 5.95, 8.88], [-3.6, 8.59, 8.91], [-3.59, 7.75, 10.85], [-1.8, 6.8, 10.84], [-5.4, 4.19, 10.69], [-1.8, 5.2, 12.53], [-3.6, 6.24, 12.53], [-7.19, 3.64, 12.53], [-3.6, 7.8, 14.33], [-1.8, 6.76, 14.33], [-5.39, 4.16, 14.33], [-1.8, 5.2, 16.13], [-3.6, 6.24, 16.13], [-7.19, 3.64, 16.13], [-3.6, 7.8, 17.92], [-1.8, 6.76, 17.92], [-5.39, 4.16, 17.92], [-1.8, 5.2, 19.72], [-3.6, 6.24, 19.72], [-7.19, 3.64, 19.72], [-3.59, 7.79, 21.46], [-1.79, 6.74, 21.55], [-5.46, 4.2, 21.54], [-1.78, 5.06, 23.42], [-3.66, 6.09, 23.37], [-7.18, 3.51, 23.38], [-3.58, 7.44, 25.0], [-1.79, 6.41, 25.06], [-5.47, 3.7, 25.32], [-0.0, 2.11, 7.36], [-8.99, 6.18, 7.02], [1.8, 3.43, 7.07], [-8.99, 4.76, 8.62], [0.0, 0.75, 8.88], [-0.0, 3.39, 8.91], [0.0, 2.55, 10.85], [-8.99, 6.8, 10.84], [1.8, 4.19, 10.69], [-8.99, 5.2, 12.53], [0.0, 1.04, 12.53], [0.0, 3.64, 12.53], [0.0, 2.6, 14.33], [-8.99, 6.76, 14.33], [1.8, 4.16, 14.33], [-8.99, 5.2, 16.13], [0.0, 1.04, 16.13], [0.0, 3.64, 16.13], [0.0, 2.6, 17.92], [-8.99, 6.76, 17.92], [1.8, 4.16, 17.92], [-8.99, 5.2, 19.72], [0.0, 1.04, 19.72], [0.0, 3.64, 19.72], [0.0, 2.53, 21.43], [-8.98, 6.79, 21.45], [1.87, 4.18, 21.53], [-8.96, 4.96, 23.51], [0.01, 0.99, 23.3], [0.06, 3.61, 23.23], [-0.02, 2.44, 24.85], [-9.03, 6.42, 25.15], [1.83, 3.7, 25.07], [-3.6, 2.11, 7.36], [-1.8, 0.98, 7.02], [-1.8, 3.43, 7.07], [1.8, 4.76, 8.62], [0.0, 5.95, 8.88], [-3.6, 3.39, 8.91], [-3.59, 2.55, 10.85], [-1.8, 1.6, 10.84], [-1.8, 4.19, 10.69], [1.8, 5.2, 12.53], [0.0, 6.24, 12.53], [-3.6, 3.64, 12.53], [-3.6, 2.6, 14.33], [-1.8, 1.56, 14.33], [-1.8, 4.16, 14.33], [1.8, 5.2, 16.13], [0.0, 6.24, 16.13], [-3.6, 3.64, 16.13], [-3.6, 2.6, 17.92], [-1.8, 1.56, 17.92], [-1.8, 4.16, 17.92], [1.8, 5.2, 19.72], [0.0, 6.24, 19.72], [-3.6, 3.64, 19.72], [-3.6, 2.58, 21.47], [-1.81, 1.58, 21.45], [-1.87, 4.15, 21.54], [1.85, 4.97, 23.46], [0.09, 6.13, 23.39], [-3.82, 3.49, 23.34], [-3.56, 2.31, 24.99], [-1.68, 1.19, 25.26], [-1.87, 3.61, 24.82], [-2.82, 3.88, 50.39], [-0.82, 5.12, 50.57], [-0.42, 2.35, 48.47], [-1.34, 6.18, 48.7], [-3.56, 2.71, 48.47], [-3.36, 7.02, 48.68], [-1.03, 5.03, 46.79], [1.53, 4.52, 46.2], [-3.17, 4.04, 46.1], [-5.58, 3.71, 45.54], [-1.24, 6.26, 43.72], [-0.39, 2.35, 43.72], [-4.32, 6.61, 43.72], [-2.42, 3.17, 43.72], [-5.55, 3.75, 41.87], [-3.08, 3.64, 41.24], [1.42, 4.94, 41.3], [-1.05, 5.05, 40.68], [-0.34, 2.36, 38.83], [-1.29, 6.25, 38.83], [-3.42, 2.71, 38.83], [-3.32, 7.07, 38.83], [-1.05, 5.05, 36.98], [1.41, 4.94, 36.36], [-3.08, 3.64, 36.41], [-5.55, 3.75, 35.79], [-1.24, 6.26, 33.94], [-0.39, 2.35, 33.94], [-4.32, 6.61, 33.94], [-2.42, 3.17, 33.94], [-5.45, 3.7, 32.08], [-3.34, 4.61, 31.32], [1.08, 5.11, 31.67], [-1.26, 5.51, 30.53], [-0.18, 2.41, 29.39], [-1.27, 6.15, 28.29], [-3.37, 2.53, 27.86], [-3.3, 6.99, 27.88], [-0.56, 4.39, 27.2], [1.94, 5.18, 27.12], [-8.22, 6.48, 50.39], [-6.21, 7.73, 50.57], [-5.82, 4.96, 48.47], [-6.73, 8.78, 48.7], [-8.95, 5.31, 48.47], [2.03, 4.42, 48.68], [-6.42, 7.63, 46.79], [-3.86, 7.12, 46.2], [-8.57, 6.64, 46.1], [-0.19, 1.11, 45.54], [-6.63, 8.86, 43.72], [-5.79, 4.95, 43.72], [1.07, 4.01, 43.72], [-7.82, 5.77, 43.72], [-0.16, 1.15, 41.87], [-8.48, 6.24, 41.24], [-3.98, 7.54, 41.3], [-6.45, 7.65, 40.68], [-5.73, 4.96, 38.83], [-6.68, 8.85, 38.83], [-8.82, 5.31, 38.83], [2.07, 4.47, 38.83], [-6.45, 7.66, 36.98], [-3.98, 7.54, 36.36], [-8.47, 6.24, 36.41], [-0.16, 1.15, 35.79], [-6.63, 8.86, 33.94], [-5.79, 4.95, 33.94], [1.07, 4.01, 33.94], [-7.82, 5.77, 33.94], [-0.14, 1.07, 32.17], [-8.38, 5.9, 31.44], [-3.78, 7.63, 31.14], [-6.26, 7.33, 31.04], [-5.61, 4.82, 27.66], [-6.7, 8.63, 29.35], [-8.64, 4.87, 29.15], [2.23, 4.65, 29.48], [-7.31, 7.44, 27.6], [-9.55, 5.22, 26.94]], "largest_force_eV_per_A": 0.07}, "notes_on_the_results": {"warnings": ["Ag₂BaGeS₄'s bare levels, and so the dipole, are those of its partly filled plane, and may be far from a real surface's. So may the line-up, where the crystals hardly bond.", "The joined cell has rearranged, moving an atom of Ag in Ag₂BaGeS₄ by 4.0 Å, and another search could end elsewhere.", "The crystals have begun to react or mix, and the values include that. These atoms have lost at least half of their shortest bonds to their own crystal, and are bonded to the other: 1 S of Ag₂BaGeS₄ (from Ag to Zr)."]}, "run_times": ["structure search with the learned potential PET-MAD and D3 (212 atoms): 578 s on 16 vCPUs (AMD EPYC).", "r²SCAN+rVV10 potentials and edges of a bulk crystal in our DFT code, 2 runs (6 to 8 atoms): 4 to 5 s each on 16 vCPUs (AMD EPYC).", "HSE06 band edges of a bulk crystal in our DFT code, 2 runs (6 to 8 atoms): 6 to 12 s each on 16 vCPUs (AMD EPYC).", "r²SCAN+rVV10 relaxation of a slab in our DFT code, 3 runs (80 to 212 atoms): 176 to 1,841 s each on 16 vCPUs (AMD EPYC, Intel Xeon).", "r²SCAN+rVV10 single point of a slab in our DFT code, 3 runs (80 to 212 atoms): 65 to 330 s each on 16 vCPUs (AMD EPYC, Intel Xeon)."]}